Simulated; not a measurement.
{"series": "The 180° wall on (21-30), an IDB* with a kink every 2½ cells, whose step moves those kinks, in AlN, with O in place of N, with a charge of +1, at (0.667, 0.333, 0) of the non-polar parent's cell", "what_changes": "the cell's width", "about": "These values are gathered from the members' own records, and the series may have further members that aren't given here. A pair of members is compared in the methods that have both. The methods disagree on it if two put it in opposite orders, each by more than any stated margin, and it's otherwise too close to tell if one is within that margin. Signs are counted likewise. A percentage is null where the mean size is within the margin. Agreement between methods doesn't show that they're right.", "quantities": [{"quantity": "the defect's binding energy to the wall, in eV", "methods_and_checks": ["Plane-wave PAW DFT at 0 K in the DFT code. The structures are r²SCAN+rVV10's, and the other methods are single points on those, scaled to their own lattices. No measured binding energy was found. In cells of 1.5 to 2.25 times the area, those of 54 cases in wurtzites changed on average by 7% of their mean size (one more took another form), three in PbTiO₃ by 27% and nine in HfO₂ by 23%."], "members": [{"member": "one defect to 82 Å²", "r²SCAN+rVV10": 0.141, "r²SCAN": 0.14, "PBEsol": 0.136, "LDA": 0.138, "HSE06": 0.145}, {"member": "one defect to 123 Å²", "r²SCAN+rVV10": 0.143, "r²SCAN": 0.142, "PBEsol": 0.138, "LDA": 0.14, "HSE06": 0.146}], "agreement": {"margin": 0.02, "all methods": {"on_each_member's_sign": {"agree": 2, "disagree": 0}, "on_each_pair's_order": {"agree": 0, "disagree": 0, "too_close_to_tell": 1}}, "r²SCAN against r²SCAN+rVV10": {"on_each_member's_sign": {"agree": 2, "disagree": 0}, "on_each_pair's_order": {"agree": 0, "disagree": 0, "too_close_to_tell": 1}, "mean_difference": -0.001, "mean_absolute_difference_as_percent_of_the_mean_size": 0.7, "mean_absolute_difference_in_changes_between_members_as_percent_of_their_mean_size": null}, "PBEsol against r²SCAN+rVV10": {"on_each_member's_sign": {"agree": 2, "disagree": 0}, "on_each_pair's_order": {"agree": 0, "disagree": 0, "too_close_to_tell": 1}, "mean_difference": -0.005, "mean_absolute_difference_as_percent_of_the_mean_size": 3.5, "mean_absolute_difference_in_changes_between_members_as_percent_of_their_mean_size": null}, "LDA against r²SCAN+rVV10": {"on_each_member's_sign": {"agree": 2, "disagree": 0}, "on_each_pair's_order": {"agree": 0, "disagree": 0, "too_close_to_tell": 1}, "mean_difference": -0.003, "mean_absolute_difference_as_percent_of_the_mean_size": 2.1, "mean_absolute_difference_in_changes_between_members_as_percent_of_their_mean_size": null}, "HSE06 against r²SCAN+rVV10": {"on_each_member's_sign": {"agree": 2, "disagree": 0}, "on_each_pair's_order": {"agree": 0, "disagree": 0, "too_close_to_tell": 1}, "mean_difference": 0.0035, "mean_absolute_difference_as_percent_of_the_mean_size": 2.5, "mean_absolute_difference_in_changes_between_members_as_percent_of_their_mean_size": null}}}, {"quantity": "the barrier of the step through the defect, as the mean of its two directions, less the clean wall's, in eV", "methods_and_checks": ["Plane-wave PAW DFT at 0 K in the DFT code. The structures are r²SCAN+rVV10's, and the other methods are single points on those, scaled to their own lattices. These barriers are for a periodic cell, and none has been checked against a measurement. In AlN eight defects' effects on one changed by 100% of their mean size, on average, in a cell of twice the area."], "members": [{"member": "one defect to 82 Å²", "r²SCAN+rVV10": -0.167, "r²SCAN": -0.157, "PBEsol": -0.158, "LDA": -0.162, "HSE06": -0.161}, {"member": "one defect to 123 Å²", "r²SCAN+rVV10": -0.411, "r²SCAN": -0.393, "PBEsol": -0.391, "LDA": -0.408, "HSE06": -0.395}], "agreement": {"margin": 0.02, "all methods": {"on_each_member's_sign": {"agree": 2, "disagree": 0}, "on_each_pair's_order": {"agree": 1, "disagree": 0}}, "r²SCAN against r²SCAN+rVV10": {"on_each_member's_sign": {"agree": 2, "disagree": 0}, "on_each_pair's_order": {"agree": 1, "disagree": 0}, "mean_difference": 0.014, "mean_absolute_difference_as_percent_of_the_mean_size": 4.8, "mean_absolute_difference_in_changes_between_members_as_percent_of_their_mean_size": 3.3}, "PBEsol against r²SCAN+rVV10": {"on_each_member's_sign": {"agree": 2, "disagree": 0}, "on_each_pair's_order": {"agree": 1, "disagree": 0}, "mean_difference": 0.0145, "mean_absolute_difference_as_percent_of_the_mean_size": 5.0, "mean_absolute_difference_in_changes_between_members_as_percent_of_their_mean_size": 4.5}, "LDA against r²SCAN+rVV10": {"on_each_member's_sign": {"agree": 2, "disagree": 0}, "on_each_pair's_order": {"agree": 1, "disagree": 0}, "mean_difference": 0.004, "mean_absolute_difference_as_percent_of_the_mean_size": 1.4, "mean_absolute_difference_in_changes_between_members_as_percent_of_their_mean_size": 0.8}, "HSE06 against r²SCAN+rVV10": {"on_each_member's_sign": {"agree": 2, "disagree": 0}, "on_each_pair's_order": {"agree": 1, "disagree": 0}, "mean_difference": 0.011, "mean_absolute_difference_as_percent_of_the_mean_size": 3.8, "mean_absolute_difference_in_changes_between_members_as_percent_of_their_mean_size": 4.1}}}, {"quantity": "the highest climb to pass the defect, in the harder direction, less the clean wall's barrier, in eV", "methods_and_checks": ["Plane-wave PAW DFT at 0 K in the DFT code. The structures are r²SCAN+rVV10's, and the other methods are single points on those, scaled to their own lattices. These barriers are for a periodic cell, and none has been checked against a measurement. In AlN eight defects' effects on one changed by 100% of their mean size, on average, in a cell of twice the area."], "members": [{"member": "one defect to 82 Å²", "r²SCAN+rVV10": 0.209, "r²SCAN": 0.21, "PBEsol": 0.196, "LDA": 0.199, "HSE06": 0.211}, {"member": "one defect to 123 Å²", "r²SCAN+rVV10": 0.158, "r²SCAN": 0.158, "PBEsol": 0.151, "LDA": 0.152, "HSE06": 0.159}], "agreement": {"margin": 0.02, "all methods": {"on_each_member's_sign": {"agree": 2, "disagree": 0}, "on_each_pair's_order": {"agree": 1, "disagree": 0}}, "r²SCAN against r²SCAN+rVV10": {"on_each_member's_sign": {"agree": 2, "disagree": 0}, "on_each_pair's_order": {"agree": 1, "disagree": 0}, "mean_difference": 0.0005, "mean_absolute_difference_as_percent_of_the_mean_size": 0.3, "mean_absolute_difference_in_changes_between_members_as_percent_of_their_mean_size": 2.0}, "PBEsol against r²SCAN+rVV10": {"on_each_member's_sign": {"agree": 2, "disagree": 0}, "on_each_pair's_order": {"agree": 1, "disagree": 0}, "mean_difference": -0.01, "mean_absolute_difference_as_percent_of_the_mean_size": 5.4, "mean_absolute_difference_in_changes_between_members_as_percent_of_their_mean_size": 11.8}, "LDA against r²SCAN+rVV10": {"on_each_member's_sign": {"agree": 2, "disagree": 0}, "on_each_pair's_order": {"agree": 1, "disagree": 0}, "mean_difference": -0.008, "mean_absolute_difference_as_percent_of_the_mean_size": 4.4, "mean_absolute_difference_in_changes_between_members_as_percent_of_their_mean_size": 7.8}, "HSE06 against r²SCAN+rVV10": {"on_each_member's_sign": {"agree": 2, "disagree": 0}, "on_each_pair's_order": {"agree": 1, "disagree": 0}, "mean_difference": 0.0015, "mean_absolute_difference_as_percent_of_the_mean_size": 0.8, "mean_absolute_difference_in_changes_between_members_as_percent_of_their_mean_size": 2.0}}}]}